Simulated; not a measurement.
{"material": "perovskite SrTiO₃ with 7 Sn for Ti in 8 formula units, with its cations in a quasi-random order, stress-free", "wanted": "its energy against competing phases", "series": ["perovskite SrTiO₃ with 7 M for Ti in 8 formula units, with its cations in a quasi-random order, stress-free: M changes", "perovskite SrTiO₃ with n times 1 Sn for Ti, with its cations in a quasi-random order, stress-free: the share changes", "perovskite ATiO₃ with 7 Sn for Ti in 8 formula units, with its cations in a quasi-random order, stress-free: A changes"], "method": "Plane-wave PAW DFT in VASP 6.6.1 (a patched build, r10), at 0 K and without spin, in a neutral periodic cell, Sr₈TiSn₇O₂₄. It has a cutoff of 600 eV, mostly the GW potentials, a correction for Pulay stress, and 8 k-points, moved a quarter of a step off Γ. Its cations' order is the one in that cell whose pair correlations are nearest to a random alloy's. The learned potential PET-MAD searched for distortions from 34 shaken starts, and PBEsol relaxed its lowest minimum. Each functional relaxed the atoms and the lattice itself, and went on downhill wherever a vibration at Γ was unstable, alone or with a strain, whose stiffness was taken from the learned potential. So only distortions with this cell's period were tried. Each other phase has its own search and relaxations, in a cell and on a k-mesh of its own. HSE06's energies are for the r²SCAN+rVV10 structures, as PBEsol's on a fine k-mesh plus the hybrid's change from it on a coarse one.", "definitions": "A formula unit is that of the undoped host, SrTiO₃, with its share of any added or missing atoms. Energies have no zero-point or thermal part, and no surfaces. A cell's framework is the bonds of the cations on Ti's sites, up to 1.3 times each one's mean length. The cell counts as its phase while it keeps most of the ideal framework's bonds, gains few others, and keeps roughly its shape, so it may be tilted, distorted, or rebuilt around a dopant. Coordinations are Hoppe's effective ones. Other compounds of these elements, which weren't tried, may lie lower.", "known_errors": ["These energies have no check against measurements for such oxides.", "In four cases, finer k-meshes moved these energies by up to 1.5 meV per formula unit (6% of that difference), and HSE06's by up to 4 meV (1% of that one).", "A doped cell is one arrangement, and not an average over them. So the arrangement, and the cell's shape, can decide the sign of a change, and of a trend with the share.", "The learned potential slightly favours polar forms. Of the first 135 cells that were searched again from another seed, two ended lower, by 1 and 4 meV per formula unit. "], "a_formula_unit_could_split_into": {"perovskite SrTiO₃": 0.125, "perovskite SrSnO₃": 0.875}, "its energy over the compounds into which it could split, in meV per formula unit": {"r²SCAN+rVV10": 17.9, "PBEsol": 21.5, "LDA": 21.1, "HSE06": 21.7, "methods_agree_on_the_sign": "yes"}, "each_phase_in_r²SCAN+rVV10": {"perovskite": {"space_group": "P-1", "a_b_c_A": [4.021, 4.016, 4.022], "volume_per_formula_unit_A3": 64.95, "mean_bond_A_and_coordination": {"Sr": [2.689, 8.8], "Sn": [2.052, 6.0], "Ti": [1.976, 6.0]}, "framework's_bonds": {"ideal": 48, "lost": 0, "new": 0}, "largest_shift_from_an_ideal_site_A": 0.44, "HSE06_gap_eV": 4.12}, "perovskite SrTiO₃": {"space_group": "Cc", "a_b_c_A": [3.899, 3.899, 3.894], "volume_per_formula_unit_A3": 59.2, "mean_bond_A_and_coordination": {"Sr": [2.743, 11.7], "Ti": [1.949, 5.9]}, "framework's_bonds": {"ideal": 24, "lost": 0, "new": 0}, "largest_shift_from_an_ideal_site_A": 0.13, "HSE06_gap_eV": 3.49}, "perovskite SrSnO₃": {"space_group": "Pnma", "a_b_c_A": [4.039, 4.039, 4.034], "volume_per_formula_unit_A3": 65.81, "mean_bond_A_and_coordination": {"Sr": [2.672, 8.4], "Sn": [2.057, 6.0]}, "framework's_bonds": {"ideal": 24, "lost": 0, "new": 0}, "largest_shift_from_an_ideal_site_A": 0.4, "HSE06_gap_eV": 3.63}}, "run_times": ["a search with the learned potential PET-MAD, 3 runs (20 to 40 atoms): 63 to 157 s each on 16 vCPUs (AMD EPYC, Intel Xeon).", "PBEsol relaxation in VASP, 2 runs (40 atoms): 397 to 508 s each on 32 vCPUs (AMD EPYC).", "PBEsol forces on displaced atoms in VASP, 8 runs (40 atoms): 1,258 to 2,575 s each on 32 vCPUs (AMD EPYC, Intel Xeon).", "r²SCAN+rVV10 relaxation in VASP (40 atoms): 1,228 s on 32 vCPUs (AMD EPYC).", "PBEsol permittivity and Born charges by perturbation theory in VASP, 2 runs (40 atoms): 2,410 to 6,739 s each on 32 vCPUs (AMD EPYC).", "r²SCAN+rVV10 forces on displaced atoms in VASP, 13 runs (40 atoms): 764 to 1,747 s each on 32 vCPUs (AMD EPYC, Intel Xeon).", "r²SCAN+rVV10 relaxation under constant forces in VASP (40 atoms): 1,167 s on 32 vCPUs (AMD EPYC).", "r²SCAN+rVV10 levels on a fine mesh in VASP (40 atoms): 1,208 s on 32 vCPUs (AMD EPYC).", "PBEsol relaxation under constant forces in VASP (40 atoms): 345 s on 32 vCPUs (AMD EPYC).", "PBEsol levels on a fine mesh in VASP, 2 runs (40 atoms): 551 to 918 s each on 32 vCPUs (AMD EPYC).", "LDA relaxation in VASP (40 atoms): 485 s on 32 vCPUs (AMD EPYC).", "LDA forces on displaced atoms in VASP, 3 runs (40 atoms): 647 to 1,242 s each on 32 vCPUs (AMD EPYC).", "LDA permittivity and Born charges by perturbation theory in VASP (40 atoms): 4,716 s on 32 vCPUs (AMD EPYC).", "LDA relaxation under constant forces in VASP (40 atoms): 283 s on 32 vCPUs (Intel Xeon).", "LDA levels on a fine mesh in VASP (40 atoms): 698 s on 32 vCPUs (Intel Xeon).", "HSE06 single point in VASP, 3 runs (20 to 40 atoms): 371 to 1,338 s each on 32 vCPUs (AMD EPYC, Intel Xeon).", "dielectric-dependent hybrid single point in VASP (40 atoms): 1,012 s on 32 vCPUs (AMD EPYC).", "PBEsol relaxation in VASP, 4 runs (20 atoms): 125 to 316 s each on 16 vCPUs (AMD EPYC, Intel Xeon).", "PBEsol forces on displaced atoms in VASP, 4 runs (20 atoms): 845 to 1,289 s each on 16 vCPUs (AMD EPYC).", "r²SCAN+rVV10 relaxation in VASP, 3 runs (20 atoms): 293 to 1,237 s each on 16 vCPUs (AMD EPYC).", "PBEsol permittivity and Born charges by perturbation theory in VASP, 2 runs (20 atoms): 1,308 to 2,349 s each on 16 vCPUs (AMD EPYC).", "r²SCAN+rVV10 forces on displaced atoms in VASP, 6 runs (20 atoms): 593 to 982 s each on 16 vCPUs (AMD EPYC).", "LDA relaxation in VASP, 2 runs (20 atoms): 261 to 856 s each on 16 vCPUs (AMD EPYC).", "LDA forces on displaced atoms in VASP, 4 runs (20 atoms): 135 to 669 s each on 16 vCPUs (AMD EPYC).", "PBEsol levels on a fine mesh in VASP, 2 runs (20 atoms): 176 to 277 s each on 16 vCPUs (AMD EPYC)."]}